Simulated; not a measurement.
{"series": "Thermal ALD on NiSi(010) from NiCl2", "what_changes": "the co-reactant", "about": "These values are gathered from the members' own records, and the series may have further members that aren't given here. A pair of members is compared in the methods that have both. The methods disagree on it if two put it in opposite orders, each by more than any stated margin, and it's otherwise too close to tell if one is within that margin. Signs are counted likewise. A percentage is null where the mean size is within the margin. Agreement between methods doesn't show that they're right.", "quantities": [{"quantity": "the lowest temperature at which the film grows, limited or not, in K", "methods_and_checks": ["Our own mean-field simulations of thermal ALD on one face of the film, every 25 °C from 50 to 650 °C, with rate constants from plane-wave DFT: rev-vdW-DF2's structures and vibrations, and each functional's single points. Doses are 10 Pa of the precursor for 2 s and 100 Pa of each co-reactant for 10 s. optB88-vdW is close kin to rev-vdW-DF2, and RPBE has no dispersion, which can give a molecule a false barrier to landing. The model has only the film's own surface and buries free carbon only where a quantity says so, so it can miss the decomposition that ends a real window. It assumes that by-products never return, so that an uphill cycle can run, that a dose of Si or B limits itself, and that just one layer of a compound film can react in a cycle, and mixes freely. It also assumes that H and a co-reactant's own species don't crowd the precursor's, though in DFT's layers they do. Many windows rest on that, so a note gives rev-vdW-DF2's value with shared crowding where it differs. Each cycle has its own list of steps, whose choice can change a carbon-bearing precursor's growth hundreds of times, and decide whether there is any. A full layer can jam, since a step's products need their whole size in it, which can give a false lack of growth. Growth can be very sensitive to those sizes: making one residue 7% smaller cut one cycle's a hundredfold, and giving fragments that differ only in H their own sizes, in place of one, moved some onsets by over 200 K, in several functionals alike. Growth counts as the film's where it's near its composition, the precursor doesn't go on depositing with its residues, and no one foreign solid stays favoured, with over one atom a nm² of its foreign elements on the face, through all the doses (in unlimited growth, the precursor's) of the last cycle, or of most of the last ones where they swing. One usually is after some dose, so a real film may be impure. Growth doesn't count as self-limited where a longer dose of the precursor, or of a co-reactant with Al or Zn, was found to raise the deposit steeply, to several layers. All four functionals put every checked deposition from a halide, a carbonyl or RuO4 too far uphill, by about half of its enthalpy's mean size, so a lack of growth, or etching, may be false even where they agree. This model missed our pass mark against published processes (70% of each outcome right, and temperatures within 50 K, better than guessing their median and 75% in order). So did an earlier version, whose cases guided its changes. It ran at its own doses, on flat faces, and is fitted to no case, but wasn't built blind to any. Growth counted, self-limited or not, at any temperature that the paper tried, unless one foreign solid stayed favoured. The figures are rev-vdW-DF2's. Its new cases are too few for a pass. Of 6 processes that grew the metal, it grew it in 3, but all of those are just old cases with one more dose. In 6 that grew an oxide or a nitride, it grew no metal, but nothing else either. For 7 precursors, its temperatures of decomposition were a mean 219 K from the published ones (42% of the absolute temperature; +162 K with its sign), or 120 K (23%; +40 K) if their carbon can become graphite, against 85 K for guessing their median. Many of the published ones are only upper bounds, and one is disputed. On the old cases, which are no test of the changes, it grew the metal in 19 of the 24 that did (RPBE in 4, and rev-vdW-DF2 in 2 if every adsorbate crowds every other), and wrongly in 3 of the 11 that didn't. It was off by 78 K (16%; +58 K) in 18 lowest reported temperatures of growth, against 47 K for guessing, and by 267 K (50%; +255 K) in 8 of decomposition, or 126 K (24%; +37 K) with graphite, against 86 K. Temperatures outside 50 to 650 °C count as those ends, and without graphite 9 of the 15 precursors didn't decompose below 650 °C. Most of the processes that grew the metal burn the ligands of Ru, Rh or Ir, and none confirms the model's growth from a chloride, or of a silicide or an aluminide. The model also missed our pass mark on published processes for Co, Cu, Ni, Pt, W and four nitrides, with no silicide or aluminide among them. They were listed beforehand, but the model was then changed after runs on closely related cycles, and a few weren't calculated. In rev-vdW-DF2 it grew the metal in 13 of 15 that did (7 if every adsorbate crowds every other, and 4 in RPBE), though two of those were only a Cu precursor's own decomposition. The count stayed at 13 until more of nitrogen's steps were added, which made it 14, but that came after these results had been seen, so the gain is no test. It grew the metal in just 2 of 12 more that had been set aside as poorer tests. It grew a conducting nitride in 2 of 10 that did, and only from 450 °C. Of 28 that gave an oxide, another nitride or nothing, it wrongly grew the conductor in 11 (4 with that crowding), and nothing in 14. With O₂ or O₃ as the only co-reactant, all 12 processes of Co, Cu, Ni and W really gave oxides, but it gave the metal in 7. It was off by a mean 122 K (23% of the absolute temperature; +89 K with its sign) in 11 lowest reported temperatures of growth, most of all on the nitrides, against 79 K for guessing their median. In 11 temperatures of decomposition, many only bounds and none on Cu or Ni, it was off by 264 K (51%; +264 K), or 135 K (26%; +84 K) with graphite, against 66 K. Those figures count as 650 °C the 2 that didn't grow below that, and the 7 that didn't decompose (1 with graphite)."], "members": [{"member": "Si2Cl6 and then H2", "note": "None up to 923 K in rev-vdW-DF2, r²SCAN+rVV10, optB88-vdW and RPBE. For this halide the functionals may err downhill. rev-vdW-DF2's enthalpy of NiCl2(g) → Ni(s) + Cl2(g) at 25 °C is 0.29 eV, 63% under CCSD(T)'s 0.78 (which uses the metal's measured sublimation), and optB88-vdW's is near it. So their growth, above all by the precursor alone, may be false or begin too cold. Any metal from the precursor by itself grows at this compound face's rates, though it would soon cover the face, so such growth may be false. In rev-vdW-DF2 NiCl2's dose is over 10,000 times its vapour pressure at 50 to 275 °C, so it would probably just condense there. The model doesn't let it, so any growth there may be false. In rev-vdW-DF2 at 75 to 400 °C a dose converts or removes nearly all of the main solid in the one layer within reach, so with a deeper reach it might go on. Near or below the simulated amounts of Ni*, DFT's layers rebuild the face or react, so their saturation is unsure, and a real face may go on reacting."}, {"member": "Si2H6", "note": "None up to 923 K in rev-vdW-DF2. Perhaps lower in r²SCAN+rVV10 and optB88-vdW. At 50 °C in r²SCAN+rVV10; 50 °C in optB88-vdW; 75 and 275 to 350 °C in RPBE the deposit's ratio of Si to Ni is over an eighth off 1, so some or all of it is another silicide or the metal, though it counts as NiSi. For this halide the functionals may err downhill. rev-vdW-DF2's enthalpy of NiCl2(g) → Ni(s) + Cl2(g) at 25 °C is 0.29 eV, 63% under CCSD(T)'s 0.78 (which uses the metal's measured sublimation), and optB88-vdW's is near it. So their growth, above all by the precursor alone, may be false or begin too cold. Any metal from the precursor by itself grows at this compound face's rates, though it would soon cover the face, so such growth may be false. In rev-vdW-DF2 NiCl2's dose is over 10,000 times its vapour pressure at 50 to 275 °C, so it would probably just condense there. The model doesn't let it, so any growth there may be false. In rev-vdW-DF2 at 50 to 400 °C a dose converts or removes nearly all of the main solid in the one layer within reach, so with a deeper reach it might go on. Near or below the simulated amounts of Ni*, DFT's layers rebuild the face or react, so their saturation is unsure, and a real face may go on reacting.", "r²SCAN+rVV10": 323.0, "optB88-vdW": 323.0, "RPBE": 348.0}, {"member": "Si3H8", "note": "None up to 923 K in rev-vdW-DF2. Perhaps lower in r²SCAN+rVV10 and optB88-vdW. At 75 °C in r²SCAN+rVV10; 75 °C in optB88-vdW the deposit's ratio of Si to Ni is over an eighth off 1, so some or all of it is another silicide or the metal, though it counts as NiSi. For this halide the functionals may err downhill. rev-vdW-DF2's enthalpy of NiCl2(g) → Ni(s) + Cl2(g) at 25 °C is 0.29 eV, 63% under CCSD(T)'s 0.78 (which uses the metal's measured sublimation), and optB88-vdW's is near it. So their growth, above all by the precursor alone, may be false or begin too cold. Any metal from the precursor by itself grows at this compound face's rates, though it would soon cover the face, so such growth may be false. In rev-vdW-DF2 NiCl2's dose is over 10,000 times its vapour pressure at 50 to 275 °C, so it would probably just condense there. The model doesn't let it, so any growth there may be false. In rev-vdW-DF2 at 50 to 400 °C a dose converts or removes nearly all of the main solid in the one layer within reach, so with a deeper reach it might go on. Near or below the simulated amounts of Ni*, DFT's layers rebuild the face or react, so their saturation is unsure, and a real face may go on reacting.", "r²SCAN+rVV10": 323.0, "optB88-vdW": 323.0, "RPBE": 373.0}, {"member": "SiCl4 and then H2", "note": "None up to 923 K in rev-vdW-DF2, r²SCAN+rVV10, optB88-vdW and RPBE. For this halide the functionals may err downhill. rev-vdW-DF2's enthalpy of NiCl2(g) → Ni(s) + Cl2(g) at 25 °C is 0.29 eV, 63% under CCSD(T)'s 0.78 (which uses the metal's measured sublimation), and optB88-vdW's is near it. So their growth, above all by the precursor alone, may be false or begin too cold. Any metal from the precursor by itself grows at this compound face's rates, though it would soon cover the face, so such growth may be false. In rev-vdW-DF2 NiCl2's dose is over 10,000 times its vapour pressure at 50 to 275 °C, so it would probably just condense there. The model doesn't let it, so any growth there may be false. Near or below the simulated amounts of Ni*, DFT's layers rebuild the face or react, so their saturation is unsure, and a real face may go on reacting."}, {"member": "SiH2Cl2", "note": "Perhaps lower in rev-vdW-DF2. With shared crowding, none. At 175 °C rev-vdW-DF2 favours solid NiCl2 after NiCl2, by 0.22 eV an atom. The model keeps such atoms on top, for another dose to remove, so a real film may be less pure, or that solid. For this halide the functionals may err downhill. rev-vdW-DF2's enthalpy of NiCl2(g) → Ni(s) + Cl2(g) at 25 °C is 0.29 eV, 63% under CCSD(T)'s 0.78 (which uses the metal's measured sublimation), and optB88-vdW's is near it. So their growth, above all by the precursor alone, may be false or begin too cold. Any metal from the precursor by itself grows at this compound face's rates, though it would soon cover the face, so such growth may be false. In rev-vdW-DF2 NiCl2's dose is over 10,000 times its vapour pressure at 50 to 275 °C, so it would probably just condense there. The model doesn't let it, so any growth there may be false. In rev-vdW-DF2 at 50 to 400 °C a dose converts or removes nearly all of the main solid in the one layer within reach, so with a deeper reach it might go on. Near or below the simulated amounts of Ni*, DFT's layers rebuild the face or react, so their saturation is unsure, and a real face may go on reacting.", "rev-vdW-DF2": 323.0, "r²SCAN+rVV10": 373.0, "optB88-vdW": 348.0}, {"member": "SiH2I2", "note": "With shared crowding, none. At 275 °C rev-vdW-DF2 favours solid NiCl2 after NiCl2, by 0.15 eV an atom. The model keeps such atoms on top, for another dose to remove, so a real film may be less pure, or that solid. For this halide the functionals may err downhill. rev-vdW-DF2's enthalpy of NiCl2(g) → Ni(s) + Cl2(g) at 25 °C is 0.29 eV, 63% under CCSD(T)'s 0.78 (which uses the metal's measured sublimation), and optB88-vdW's is near it. So their growth, above all by the precursor alone, may be false or begin too cold. Any metal from the precursor by itself grows at this compound face's rates, though it would soon cover the face, so such growth may be false. In rev-vdW-DF2 NiCl2's dose is over 10,000 times its vapour pressure at 50 to 275 °C, so it would probably just condense there. The model doesn't let it, so any growth there may be false. Only thresholds tell the two apart, so it may still rise in step with the dose. Such swings need the model's uniform layer, and may not be real. Near or below the simulated amounts of Ni*, DFT's layers rebuild the face or react, so their saturation is unsure, and a real face may go on reacting.", "rev-vdW-DF2": 523.0, "r²SCAN+rVV10": 523.0, "optB88-vdW": 523.0, "RPBE": 573.0}, {"member": "SiH3CH3", "note": "None up to 923 K in rev-vdW-DF2, r²SCAN+rVV10 and optB88-vdW. With shared crowding, 623 K. The cycles already deposit from 473 K in rev-vdW-DF2 (solid C), 473 K in r²SCAN+rVV10 (solid C), 473 K in optB88-vdW (solid C) and 523 K in RPBE (solid C), and only the favouring of that solid keeps this from counting. How much of it would form wasn't calculated. At 300 °C in RPBE the deposit's ratio of Si to Ni is over an eighth off 1, so some or all of it is another silicide or the metal, though it counts as NiSi. For this halide the functionals may err downhill. rev-vdW-DF2's enthalpy of NiCl2(g) → Ni(s) + Cl2(g) at 25 °C is 0.29 eV, 63% under CCSD(T)'s 0.78 (which uses the metal's measured sublimation), and optB88-vdW's is near it. So their growth, above all by the precursor alone, may be false or begin too cold. Any metal from the precursor by itself grows at this compound face's rates, though it would soon cover the face, so such growth may be false. In rev-vdW-DF2 NiCl2's dose is over 10,000 times its vapour pressure at 50 to 275 °C, so it would probably just condense there. The model doesn't let it, so any growth there may be false. In rev-vdW-DF2 at 175 to 400 °C a dose converts or removes nearly all of the main solid in the one layer within reach, so with a deeper reach it might go on. Near or below the simulated amounts of Ni*, DFT's layers rebuild the face or react, so their saturation is unsure, and a real face may go on reacting.", "RPBE": 548.0}, {"member": "SiH3Cl", "note": "None up to 923 K in rev-vdW-DF2, r²SCAN+rVV10 and optB88-vdW. At 175 and 275 °C in RPBE the deposit's ratio of Si to Ni is over an eighth off 1, so some or all of it is another silicide or the metal, though it counts as NiSi. For this halide the functionals may err downhill. rev-vdW-DF2's enthalpy of NiCl2(g) → Ni(s) + Cl2(g) at 25 °C is 0.29 eV, 63% under CCSD(T)'s 0.78 (which uses the metal's measured sublimation), and optB88-vdW's is near it. So their growth, above all by the precursor alone, may be false or begin too cold. Any metal from the precursor by itself grows at this compound face's rates, though it would soon cover the face, so such growth may be false. In rev-vdW-DF2 NiCl2's dose is over 10,000 times its vapour pressure at 50 to 275 °C, so it would probably just condense there. The model doesn't let it, so any growth there may be false. In rev-vdW-DF2 at 50 to 400 °C a dose converts or removes nearly all of the main solid in the one layer within reach, so with a deeper reach it might go on. Near or below the simulated amounts of Ni*, DFT's layers rebuild the face or react, so their saturation is unsure, and a real face may go on reacting.", "RPBE": 448.0}, {"member": "SiH3N(CH3)2", "note": "None up to 923 K in rev-vdW-DF2 and r²SCAN+rVV10. Perhaps lower in optB88-vdW. At 50 °C in optB88-vdW the deposit's ratio of Si to Ni is over an eighth off 1, so some or all of it is another silicide or the metal, though it counts as NiSi. For this halide the functionals may err downhill. rev-vdW-DF2's enthalpy of NiCl2(g) → Ni(s) + Cl2(g) at 25 °C is 0.29 eV, 63% under CCSD(T)'s 0.78 (which uses the metal's measured sublimation), and optB88-vdW's is near it. So their growth, above all by the precursor alone, may be false or begin too cold. Any metal from the precursor by itself grows at this compound face's rates, though it would soon cover the face, so such growth may be false. In rev-vdW-DF2 NiCl2's dose is over 10,000 times its vapour pressure at 50 to 275 °C, so it would probably just condense there. The model doesn't let it, so any growth there may be false. In rev-vdW-DF2 at 50 to 400 °C a dose converts or removes nearly all of the main solid in the one layer within reach, so with a deeper reach it might go on. Near or below the simulated amounts of Ni*, DFT's layers rebuild the face or react, so their saturation is unsure, and a real face may go on reacting.", "optB88-vdW": 323.0, "RPBE": 373.0}, {"member": "SiH4", "note": "None up to 923 K in rev-vdW-DF2. Perhaps lower in r²SCAN+rVV10 and optB88-vdW. At 75 °C in optB88-vdW; 75 and 125 to 150 °C in RPBE the deposit's ratio of Si to Ni is over an eighth off 1, so some or all of it is another silicide or the metal, though it counts as NiSi. For this halide the functionals may err downhill. rev-vdW-DF2's enthalpy of NiCl2(g) → Ni(s) + Cl2(g) at 25 °C is 0.29 eV, 63% under CCSD(T)'s 0.78 (which uses the metal's measured sublimation), and optB88-vdW's is near it. So their growth, above all by the precursor alone, may be false or begin too cold. Any metal from the precursor by itself grows at this compound face's rates, though it would soon cover the face, so such growth may be false. In rev-vdW-DF2 NiCl2's dose is over 10,000 times its vapour pressure at 50 to 275 °C, so it would probably just condense there. The model doesn't let it, so any growth there may be false. In rev-vdW-DF2 at 50 to 400 °C a dose converts or removes nearly all of the main solid in the one layer within reach, so with a deeper reach it might go on. Near or below the simulated amounts of Ni*, DFT's layers rebuild the face or react, so their saturation is unsure, and a real face may go on reacting.", "r²SCAN+rVV10": 323.0, "optB88-vdW": 323.0, "RPBE": 348.0}, {"member": "SiH4 and then H2", "note": "None up to 923 K in rev-vdW-DF2. Perhaps lower in r²SCAN+rVV10 and optB88-vdW. At 75 °C in optB88-vdW; 75 and 125 to 150 °C in RPBE the deposit's ratio of Si to Ni is over an eighth off 1, so some or all of it is another silicide or the metal, though it counts as NiSi. For this halide the functionals may err downhill. rev-vdW-DF2's enthalpy of NiCl2(g) → Ni(s) + Cl2(g) at 25 °C is 0.29 eV, 63% under CCSD(T)'s 0.78 (which uses the metal's measured sublimation), and optB88-vdW's is near it. So their growth, above all by the precursor alone, may be false or begin too cold. Any metal from the precursor by itself grows at this compound face's rates, though it would soon cover the face, so such growth may be false. In rev-vdW-DF2 NiCl2's dose is over 10,000 times its vapour pressure at 50 to 275 °C, so it would probably just condense there. The model doesn't let it, so any growth there may be false. In rev-vdW-DF2 at 50 to 400 °C a dose converts or removes nearly all of the main solid in the one layer within reach, so with a deeper reach it might go on. Near or below the simulated amounts of Ni*, DFT's layers rebuild the face or react, so their saturation is unsure, and a real face may go on reacting.", "r²SCAN+rVV10": 323.0, "optB88-vdW": 323.0, "RPBE": 348.0}, {"member": "SiHCl3 and then H2", "note": "None up to 923 K in rev-vdW-DF2, r²SCAN+rVV10, optB88-vdW and RPBE. For this halide the functionals may err downhill. rev-vdW-DF2's enthalpy of NiCl2(g) → Ni(s) + Cl2(g) at 25 °C is 0.29 eV, 63% under CCSD(T)'s 0.78 (which uses the metal's measured sublimation), and optB88-vdW's is near it. So their growth, above all by the precursor alone, may be false or begin too cold. Any metal from the precursor by itself grows at this compound face's rates, though it would soon cover the face, so such growth may be false. In rev-vdW-DF2 NiCl2's dose is over 10,000 times its vapour pressure at 50 to 275 °C, so it would probably just condense there. The model doesn't let it, so any growth there may be false. In rev-vdW-DF2 at 75 to 400 °C a dose converts or removes nearly all of the main solid in the one layer within reach, so with a deeper reach it might go on. Near or below the simulated amounts of Ni*, DFT's layers rebuild the face or react, so their saturation is unsure, and a real face may go on reacting."}]}, {"quantity": "the width of the film's window of self-limited growth up to 400 °C, in K (25 for each temperature in it)", "methods_and_checks": ["Our own mean-field simulations of thermal ALD on one face of the film, every 25 °C from 50 to 650 °C, with rate constants from plane-wave DFT: rev-vdW-DF2's structures and vibrations, and each functional's single points. Doses are 10 Pa of the precursor for 2 s and 100 Pa of each co-reactant for 10 s. optB88-vdW is close kin to rev-vdW-DF2, and RPBE has no dispersion, which can give a molecule a false barrier to landing. The model has only the film's own surface and buries free carbon only where a quantity says so, so it can miss the decomposition that ends a real window. It assumes that by-products never return, so that an uphill cycle can run, that a dose of Si or B limits itself, and that just one layer of a compound film can react in a cycle, and mixes freely. It also assumes that H and a co-reactant's own species don't crowd the precursor's, though in DFT's layers they do. Many windows rest on that, so a note gives rev-vdW-DF2's value with shared crowding where it differs. Each cycle has its own list of steps, whose choice can change a carbon-bearing precursor's growth hundreds of times, and decide whether there is any. A full layer can jam, since a step's products need their whole size in it, which can give a false lack of growth. Growth can be very sensitive to those sizes: making one residue 7% smaller cut one cycle's a hundredfold, and giving fragments that differ only in H their own sizes, in place of one, moved some onsets by over 200 K, in several functionals alike. Growth counts as the film's where it's near its composition, the precursor doesn't go on depositing with its residues, and no one foreign solid stays favoured, with over one atom a nm² of its foreign elements on the face, through all the doses (in unlimited growth, the precursor's) of the last cycle, or of most of the last ones where they swing. One usually is after some dose, so a real film may be impure. Growth doesn't count as self-limited where a longer dose of the precursor, or of a co-reactant with Al or Zn, was found to raise the deposit steeply, to several layers. All four functionals put every checked deposition from a halide, a carbonyl or RuO4 too far uphill, by about half of its enthalpy's mean size, so a lack of growth, or etching, may be false even where they agree. This model missed our pass mark against published processes (70% of each outcome right, and temperatures within 50 K, better than guessing their median and 75% in order). So did an earlier version, whose cases guided its changes. It ran at its own doses, on flat faces, and is fitted to no case, but wasn't built blind to any. Growth counted, self-limited or not, at any temperature that the paper tried, unless one foreign solid stayed favoured. The figures are rev-vdW-DF2's. Its new cases are too few for a pass. Of 6 processes that grew the metal, it grew it in 3, but all of those are just old cases with one more dose. In 6 that grew an oxide or a nitride, it grew no metal, but nothing else either. For 7 precursors, its temperatures of decomposition were a mean 219 K from the published ones (42% of the absolute temperature; +162 K with its sign), or 120 K (23%; +40 K) if their carbon can become graphite, against 85 K for guessing their median. Many of the published ones are only upper bounds, and one is disputed. On the old cases, which are no test of the changes, it grew the metal in 19 of the 24 that did (RPBE in 4, and rev-vdW-DF2 in 2 if every adsorbate crowds every other), and wrongly in 3 of the 11 that didn't. It was off by 78 K (16%; +58 K) in 18 lowest reported temperatures of growth, against 47 K for guessing, and by 267 K (50%; +255 K) in 8 of decomposition, or 126 K (24%; +37 K) with graphite, against 86 K. Temperatures outside 50 to 650 °C count as those ends, and without graphite 9 of the 15 precursors didn't decompose below 650 °C. Most of the processes that grew the metal burn the ligands of Ru, Rh or Ir, and none confirms the model's growth from a chloride, or of a silicide or an aluminide. The model also missed our pass mark on published processes for Co, Cu, Ni, Pt, W and four nitrides, with no silicide or aluminide among them. They were listed beforehand, but the model was then changed after runs on closely related cycles, and a few weren't calculated. In rev-vdW-DF2 it grew the metal in 13 of 15 that did (7 if every adsorbate crowds every other, and 4 in RPBE), though two of those were only a Cu precursor's own decomposition. The count stayed at 13 until more of nitrogen's steps were added, which made it 14, but that came after these results had been seen, so the gain is no test. It grew the metal in just 2 of 12 more that had been set aside as poorer tests. It grew a conducting nitride in 2 of 10 that did, and only from 450 °C. Of 28 that gave an oxide, another nitride or nothing, it wrongly grew the conductor in 11 (4 with that crowding), and nothing in 14. With O₂ or O₃ as the only co-reactant, all 12 processes of Co, Cu, Ni and W really gave oxides, but it gave the metal in 7. It was off by a mean 122 K (23% of the absolute temperature; +89 K with its sign) in 11 lowest reported temperatures of growth, most of all on the nitrides, against 79 K for guessing their median. In 11 temperatures of decomposition, many only bounds and none on Cu or Ni, it was off by 264 K (51%; +264 K), or 135 K (26%; +84 K) with graphite, against 66 K. Those figures count as 650 °C the 2 that didn't grow below that, and the 7 that didn't decompose (1 with graphite)."], "members": [{"member": "Si2Cl6 and then H2", "note": "For this halide the functionals may err downhill. rev-vdW-DF2's enthalpy of NiCl2(g) → Ni(s) + Cl2(g) at 25 °C is 0.29 eV, 63% under CCSD(T)'s 0.78 (which uses the metal's measured sublimation), and optB88-vdW's is near it. So their growth, above all by the precursor alone, may be false or begin too cold. Any metal from the precursor by itself grows at this compound face's rates, though it would soon cover the face, so such growth may be false. In rev-vdW-DF2 NiCl2's dose is over 10,000 times its vapour pressure at 50 to 275 °C, so it would probably just condense there. The model doesn't let it, so any growth there may be false. In rev-vdW-DF2 at 75 to 400 °C a dose converts or removes nearly all of the main solid in the one layer within reach, so with a deeper reach it might go on. Near or below the simulated amounts of Ni*, DFT's layers rebuild the face or react, so their saturation is unsure, and a real face may go on reacting.", "rev-vdW-DF2": 0.0, "r²SCAN+rVV10": 0.0, "optB88-vdW": 0.0, "RPBE": 0.0}, {"member": "Si2H6", "note": "At 50 °C in r²SCAN+rVV10; 50 °C in optB88-vdW; 75 and 275 to 350 °C in RPBE the deposit's ratio of Si to Ni is over an eighth off 1, so some or all of it is another silicide or the metal, though it counts as NiSi. For this halide the functionals may err downhill. rev-vdW-DF2's enthalpy of NiCl2(g) → Ni(s) + Cl2(g) at 25 °C is 0.29 eV, 63% under CCSD(T)'s 0.78 (which uses the metal's measured sublimation), and optB88-vdW's is near it. So their growth, above all by the precursor alone, may be false or begin too cold. Any metal from the precursor by itself grows at this compound face's rates, though it would soon cover the face, so such growth may be false. In rev-vdW-DF2 NiCl2's dose is over 10,000 times its vapour pressure at 50 to 275 °C, so it would probably just condense there. The model doesn't let it, so any growth there may be false. In rev-vdW-DF2 at 50 to 400 °C a dose converts or removes nearly all of the main solid in the one layer within reach, so with a deeper reach it might go on. Near or below the simulated amounts of Ni*, DFT's layers rebuild the face or react, so their saturation is unsure, and a real face may go on reacting.", "rev-vdW-DF2": 0.0, "RPBE": 300.0}, {"member": "Si3H8", "note": "At 75 °C in r²SCAN+rVV10; 75 °C in optB88-vdW the deposit's ratio of Si to Ni is over an eighth off 1, so some or all of it is another silicide or the metal, though it counts as NiSi. For this halide the functionals may err downhill. rev-vdW-DF2's enthalpy of NiCl2(g) → Ni(s) + Cl2(g) at 25 °C is 0.29 eV, 63% under CCSD(T)'s 0.78 (which uses the metal's measured sublimation), and optB88-vdW's is near it. So their growth, above all by the precursor alone, may be false or begin too cold. Any metal from the precursor by itself grows at this compound face's rates, though it would soon cover the face, so such growth may be false. In rev-vdW-DF2 NiCl2's dose is over 10,000 times its vapour pressure at 50 to 275 °C, so it would probably just condense there. The model doesn't let it, so any growth there may be false. In rev-vdW-DF2 at 50 to 400 °C a dose converts or removes nearly all of the main solid in the one layer within reach, so with a deeper reach it might go on. Near or below the simulated amounts of Ni*, DFT's layers rebuild the face or react, so their saturation is unsure, and a real face may go on reacting.", "rev-vdW-DF2": 0.0, "r²SCAN+rVV10": 50.0, "optB88-vdW": 50.0, "RPBE": 325.0}, {"member": "SiCl4 and then H2", "note": "For this halide the functionals may err downhill. rev-vdW-DF2's enthalpy of NiCl2(g) → Ni(s) + Cl2(g) at 25 °C is 0.29 eV, 63% under CCSD(T)'s 0.78 (which uses the metal's measured sublimation), and optB88-vdW's is near it. So their growth, above all by the precursor alone, may be false or begin too cold. Any metal from the precursor by itself grows at this compound face's rates, though it would soon cover the face, so such growth may be false. In rev-vdW-DF2 NiCl2's dose is over 10,000 times its vapour pressure at 50 to 275 °C, so it would probably just condense there. The model doesn't let it, so any growth there may be false. Near or below the simulated amounts of Ni*, DFT's layers rebuild the face or react, so their saturation is unsure, and a real face may go on reacting.", "rev-vdW-DF2": 0.0, "r²SCAN+rVV10": 0.0, "optB88-vdW": 0.0, "RPBE": 0.0}, {"member": "SiH2Cl2", "note": "With shared crowding, 0 K. At 175 °C rev-vdW-DF2 favours solid NiCl2 after NiCl2, by 0.22 eV an atom. The model keeps such atoms on top, for another dose to remove, so a real film may be less pure, or that solid. For this halide the functionals may err downhill. rev-vdW-DF2's enthalpy of NiCl2(g) → Ni(s) + Cl2(g) at 25 °C is 0.29 eV, 63% under CCSD(T)'s 0.78 (which uses the metal's measured sublimation), and optB88-vdW's is near it. So their growth, above all by the precursor alone, may be false or begin too cold. Any metal from the precursor by itself grows at this compound face's rates, though it would soon cover the face, so such growth may be false. In rev-vdW-DF2 NiCl2's dose is over 10,000 times its vapour pressure at 50 to 275 °C, so it would probably just condense there. The model doesn't let it, so any growth there may be false. In rev-vdW-DF2 at 50 to 400 °C a dose converts or removes nearly all of the main solid in the one layer within reach, so with a deeper reach it might go on. Near or below the simulated amounts of Ni*, DFT's layers rebuild the face or react, so their saturation is unsure, and a real face may go on reacting."}, {"member": "SiH2I2", "note": "With shared crowding, 0 K. At 275 °C rev-vdW-DF2 favours solid NiCl2 after NiCl2, by 0.15 eV an atom. The model keeps such atoms on top, for another dose to remove, so a real film may be less pure, or that solid. For this halide the functionals may err downhill. rev-vdW-DF2's enthalpy of NiCl2(g) → Ni(s) + Cl2(g) at 25 °C is 0.29 eV, 63% under CCSD(T)'s 0.78 (which uses the metal's measured sublimation), and optB88-vdW's is near it. So their growth, above all by the precursor alone, may be false or begin too cold. Any metal from the precursor by itself grows at this compound face's rates, though it would soon cover the face, so such growth may be false. In rev-vdW-DF2 NiCl2's dose is over 10,000 times its vapour pressure at 50 to 275 °C, so it would probably just condense there. The model doesn't let it, so any growth there may be false. Only thresholds tell the two apart, so it may still rise in step with the dose. Such swings need the model's uniform layer, and may not be real. Near or below the simulated amounts of Ni*, DFT's layers rebuild the face or react, so their saturation is unsure, and a real face may go on reacting.", "optB88-vdW": 100.0, "RPBE": 125.0}, {"member": "SiH3CH3", "note": "At 300 °C in RPBE the deposit's ratio of Si to Ni is over an eighth off 1, so some or all of it is another silicide or the metal, though it counts as NiSi. For this halide the functionals may err downhill. rev-vdW-DF2's enthalpy of NiCl2(g) → Ni(s) + Cl2(g) at 25 °C is 0.29 eV, 63% under CCSD(T)'s 0.78 (which uses the metal's measured sublimation), and optB88-vdW's is near it. So their growth, above all by the precursor alone, may be false or begin too cold. Any metal from the precursor by itself grows at this compound face's rates, though it would soon cover the face, so such growth may be false. In rev-vdW-DF2 NiCl2's dose is over 10,000 times its vapour pressure at 50 to 275 °C, so it would probably just condense there. The model doesn't let it, so any growth there may be false. In rev-vdW-DF2 at 175 to 400 °C a dose converts or removes nearly all of the main solid in the one layer within reach, so with a deeper reach it might go on. Near or below the simulated amounts of Ni*, DFT's layers rebuild the face or react, so their saturation is unsure, and a real face may go on reacting.", "rev-vdW-DF2": 0.0, "r²SCAN+rVV10": 0.0, "optB88-vdW": 0.0, "RPBE": 50.0}, {"member": "SiH3Cl", "note": "At 175 and 275 °C in RPBE the deposit's ratio of Si to Ni is over an eighth off 1, so some or all of it is another silicide or the metal, though it counts as NiSi. For this halide the functionals may err downhill. rev-vdW-DF2's enthalpy of NiCl2(g) → Ni(s) + Cl2(g) at 25 °C is 0.29 eV, 63% under CCSD(T)'s 0.78 (which uses the metal's measured sublimation), and optB88-vdW's is near it. So their growth, above all by the precursor alone, may be false or begin too cold. Any metal from the precursor by itself grows at this compound face's rates, though it would soon cover the face, so such growth may be false. In rev-vdW-DF2 NiCl2's dose is over 10,000 times its vapour pressure at 50 to 275 °C, so it would probably just condense there. The model doesn't let it, so any growth there may be false. In rev-vdW-DF2 at 50 to 400 °C a dose converts or removes nearly all of the main solid in the one layer within reach, so with a deeper reach it might go on. Near or below the simulated amounts of Ni*, DFT's layers rebuild the face or react, so their saturation is unsure, and a real face may go on reacting.", "rev-vdW-DF2": 0.0, "r²SCAN+rVV10": 0.0, "optB88-vdW": 0.0, "RPBE": 125.0}, {"member": "SiH3N(CH3)2", "note": "At 50 °C in optB88-vdW the deposit's ratio of Si to Ni is over an eighth off 1, so some or all of it is another silicide or the metal, though it counts as NiSi. For this halide the functionals may err downhill. rev-vdW-DF2's enthalpy of NiCl2(g) → Ni(s) + Cl2(g) at 25 °C is 0.29 eV, 63% under CCSD(T)'s 0.78 (which uses the metal's measured sublimation), and optB88-vdW's is near it. So their growth, above all by the precursor alone, may be false or begin too cold. Any metal from the precursor by itself grows at this compound face's rates, though it would soon cover the face, so such growth may be false. In rev-vdW-DF2 NiCl2's dose is over 10,000 times its vapour pressure at 50 to 275 °C, so it would probably just condense there. The model doesn't let it, so any growth there may be false. In rev-vdW-DF2 at 50 to 400 °C a dose converts or removes nearly all of the main solid in the one layer within reach, so with a deeper reach it might go on. Near or below the simulated amounts of Ni*, DFT's layers rebuild the face or react, so their saturation is unsure, and a real face may go on reacting.", "rev-vdW-DF2": 0.0, "r²SCAN+rVV10": 0.0, "RPBE": 325.0}, {"member": "SiH4", "note": "At 75 °C in optB88-vdW; 75 and 125 to 150 °C in RPBE the deposit's ratio of Si to Ni is over an eighth off 1, so some or all of it is another silicide or the metal, though it counts as NiSi. For this halide the functionals may err downhill. rev-vdW-DF2's enthalpy of NiCl2(g) → Ni(s) + Cl2(g) at 25 °C is 0.29 eV, 63% under CCSD(T)'s 0.78 (which uses the metal's measured sublimation), and optB88-vdW's is near it. So their growth, above all by the precursor alone, may be false or begin too cold. Any metal from the precursor by itself grows at this compound face's rates, though it would soon cover the face, so such growth may be false. In rev-vdW-DF2 NiCl2's dose is over 10,000 times its vapour pressure at 50 to 275 °C, so it would probably just condense there. The model doesn't let it, so any growth there may be false. In rev-vdW-DF2 at 50 to 400 °C a dose converts or removes nearly all of the main solid in the one layer within reach, so with a deeper reach it might go on. Near or below the simulated amounts of Ni*, DFT's layers rebuild the face or react, so their saturation is unsure, and a real face may go on reacting.", "rev-vdW-DF2": 0.0, "optB88-vdW": 50.0, "RPBE": 100.0}, {"member": "SiH4 and then H2", "note": "At 75 °C in optB88-vdW; 75 and 125 to 150 °C in RPBE the deposit's ratio of Si to Ni is over an eighth off 1, so some or all of it is another silicide or the metal, though it counts as NiSi. For this halide the functionals may err downhill. rev-vdW-DF2's enthalpy of NiCl2(g) → Ni(s) + Cl2(g) at 25 °C is 0.29 eV, 63% under CCSD(T)'s 0.78 (which uses the metal's measured sublimation), and optB88-vdW's is near it. So their growth, above all by the precursor alone, may be false or begin too cold. Any metal from the precursor by itself grows at this compound face's rates, though it would soon cover the face, so such growth may be false. In rev-vdW-DF2 NiCl2's dose is over 10,000 times its vapour pressure at 50 to 275 °C, so it would probably just condense there. The model doesn't let it, so any growth there may be false. In rev-vdW-DF2 at 50 to 400 °C a dose converts or removes nearly all of the main solid in the one layer within reach, so with a deeper reach it might go on. Near or below the simulated amounts of Ni*, DFT's layers rebuild the face or react, so their saturation is unsure, and a real face may go on reacting.", "rev-vdW-DF2": 0.0, "optB88-vdW": 50.0, "RPBE": 100.0}, {"member": "SiHCl3 and then H2", "note": "For this halide the functionals may err downhill. rev-vdW-DF2's enthalpy of NiCl2(g) → Ni(s) + Cl2(g) at 25 °C is 0.29 eV, 63% under CCSD(T)'s 0.78 (which uses the metal's measured sublimation), and optB88-vdW's is near it. So their growth, above all by the precursor alone, may be false or begin too cold. Any metal from the precursor by itself grows at this compound face's rates, though it would soon cover the face, so such growth may be false. In rev-vdW-DF2 NiCl2's dose is over 10,000 times its vapour pressure at 50 to 275 °C, so it would probably just condense there. The model doesn't let it, so any growth there may be false. In rev-vdW-DF2 at 75 to 400 °C a dose converts or removes nearly all of the main solid in the one layer within reach, so with a deeper reach it might go on. Near or below the simulated amounts of Ni*, DFT's layers rebuild the face or react, so their saturation is unsure, and a real face may go on reacting.", "rev-vdW-DF2": 0.0, "r²SCAN+rVV10": 0.0, "optB88-vdW": 0.0, "RPBE": 0.0}]}]}